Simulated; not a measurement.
{"material": "amorphous Ge₃₆Si₈Se₅₆", "family": "chalcogenide glasses", "design": {"Ge": 36, "As": 0, "Sb": 0, "Si": 8, "Ga": 0, "chalcogens": {"Se": 100}}, "nominal_atomic_percent": {"Ge": 36, "Si": 8, "Se": 56.0}, "method": "One small cell of this glass, which a learned potential quenched from the melt. r²SCAN-D3 in the DFT code relaxed the atoms without spin, in a cell whose volume the potential had set, and HSE06 was run on the result. A gap lies between a cell's highest filled and lowest empty levels at Γ. The gap without tail states leaves about four orbitals per hundred atoms out of each band. The formation energy is from the elements' crystals, with no correction. The quench is many orders of magnitude faster than any real melt's, and the glass has no hydrogen or pores, so a deposited film may be denser or lighter. This composition may crystallise or unmix when it is really melted. In tests r²SCAN-D3 lowered the potential's resting cells by 20 to 75 meV/atom, so the potential's structures are approximate.", "check_against_measurements": "None of these values has been checked against measurements.", "atoms_in_the_cell": {"Ge": 29, "Se": 45, "Si": 7}, "shows_crystalline_order": false, "formation_energy_ev_per_atom": -0.205, "r2scan_gap_ev": 0.733, "r2scan_gap_without_tail_states_ev": 1.593, "hse06_gap_ev": 0.998, "hse06_gap_without_tail_states_ev": 1.993, "relaxation": {"converged": true, "steps": 12, "energy_change_ev": -2.093, "largest_force_left_ev_per_angstrom": 0.048}, "structure_from_the_learned_potential": {"cubic_cell_side_angstrom": 13.151, "positions_angstrom": {"Ge": [[9.955, 1.727, 10.007], [8.802, 12.46, 7.515], [0.448, 12.788, 3.653], [6.893, 8.319, 9.538], [1.228, 7.831, 10.309], [5.14, 11.6, 11.136], [5.405, 11.542, 5.97], [12.222, 13.124, 7.213], [4.772, 2.258, 11.108], [5.437, 7.188, 12.045], [5.476, 4.207, 9.715], [11.346, 6.697, 9.212], [6.265, 11.305, 2.491], [5.789, 6.935, 3.078], [13.032, 6.177, 5.787], [9.654, 8.632, 3.211], [8.539, 5.513, 11.43], [11.528, 6.331, 12.673], [11.844, 1.971, 1.532], [5.473, 1.635, 3.931], [5.906, 9.062, 6.459], [2.844, 7.367, 8.369], [1.831, 0.534, 0.416], [3.356, 7.545, 0.393], [3.73, 5.723, 6.587], [2.238, 3.04, 8.523], [9.105, 9.879, 1.008], [11.946, 5.254, 2.379], [7.137, 9.201, 12.655]], "Se": [[8.066, 8.949, 7.458], [10.128, 0.717, 5.761], [4.563, 9.098, 8.617], [2.847, 1.242, 10.157], [4.026, 3.078, 0.073], [2.472, 4.879, 4.643], [7.883, 1.526, 8.444], [9.48, 5.994, 2.795], [1.824, 1.567, 6.49], [8.264, 12.076, 1.346], [6.861, 5.579, 13.114], [10.615, 7.019, 6.154], [3.92, 5.801, 10.578], [12.474, 0.652, 12.56], [3.142, 11.594, 5.111], [6.419, 0.65, 11.999], [11.907, 3.938, 4.602], [7.685, 5.079, 9.254], [7.44, 10.617, 10.656], [1.113, 11.416, 1.553], [4.628, 3.598, 7.504], [11.12, 3.202, 8.345], [1.789, 8.977, 12.344], [12.014, 10.846, 6.117], [4.882, 12.886, 7.89], [13.073, 7.34, 3.455], [0.03, 5.752, 10.79], [7.214, 8.951, 3.639], [8.311, 3.991, 5.738], [4.337, 0.121, 2.126], [1.59, 8.487, 6.452], [6.965, 12.825, 4.686], [10.28, 4.201, 12.315], [11.124, 10.295, 12.849], [9.775, 7.571, 11.126], [2.032, 5.589, 0.994], [11.192, 12.86, 2.667], [5.755, 6.628, 5.643], [1.491, 11.64, 8.689], [7.064, 2.399, 2.202], [12.401, 9.079, 9.439], [10.694, 12.537, 9.196], [5.096, 10.36, 0.211], [1.041, 1.823, 2.454], [3.512, 8.28, 2.889]], "Si": [[12.168, 11.983, 0.78], [2.054, 6.501, 3.057], [2.751, 12.716, 7.057], [0.321, 9.988, 7.581], [5.521, 1.553, 0.809], [9.443, 2.486, 7.032], [10.036, 5.212, 4.907]]}}, "structure_relaxed_by_dft": {"cubic_cell_side_angstrom": 13.151, "positions_angstrom": {"Ge": [[9.601, 1.665, 9.965], [8.969, 12.388, 7.295], [0.623, 12.81, 3.531], [6.468, 8.462, 9.608], [1.115, 7.715, 10.138], [4.76, 11.467, 11.379], [5.678, 11.662, 6.302], [12.224, 0.022, 7.563], [4.456, 2.318, 11.058], [5.573, 7.381, 11.856], [5.306, 4.141, 9.598], [11.051, 6.488, 9.162], [6.164, 11.48, 2.951], [5.94, 6.779, 3.337], [0.111, 6.208, 5.769], [9.769, 8.712, 3.413], [8.416, 5.394, 11.379], [11.403, 6.346, 12.592], [11.933, 1.915, 1.452], [5.584, 1.99, 3.959], [6.045, 8.91, 6.26], [2.878, 7.241, 8.304], [1.903, 0.466, 0.381], [3.536, 7.967, 0.228], [3.877, 5.632, 6.42], [1.948, 3.086, 8.216], [9.001, 9.888, 1.211], [12.291, 5.482, 2.202], [6.966, 9.256, 12.91]], "Se": [[7.993, 8.66, 7.786], [10.456, 0.752, 5.725], [4.343, 9.155, 8.585], [2.416, 1.569, 10.164], [3.899, 3.113, 0.059], [2.773, 4.714, 4.444], [7.854, 1.523, 8.027], [9.756, 6.206, 2.696], [1.72, 1.366, 6.405], [8.166, 12.09, 1.65], [6.639, 5.449, 12.868], [10.844, 6.91, 6.169], [3.861, 5.845, 10.319], [12.566, 0.51, 12.491], [3.373, 11.478, 5.315], [6.082, 0.67, 11.886], [12.103, 3.934, 4.291], [7.569, 4.813, 9.198], [7.104, 10.559, 10.803], [1.121, 11.26, 1.499], [4.426, 3.438, 7.436], [11.059, 3.216, 8.439], [1.909, 9.056, 11.903], [11.998, 10.98, 6.162], [4.779, 12.995, 8.208], [0.22, 7.418, 3.52], [13.079, 5.685, 10.703], [7.323, 8.872, 3.869], [8.549, 3.947, 5.462], [4.381, 0.327, 2.296], [1.552, 8.499, 6.446], [6.937, 0.072, 4.847], [10.216, 4.155, 12.255], [10.959, 10.3, 12.862], [9.508, 7.524, 11.141], [2.188, 5.858, 1.002], [11.302, 12.815, 2.646], [6.09, 6.189, 5.835], [1.482, 11.513, 8.752], [7.158, 2.507, 1.993], [12.284, 8.944, 9.347], [10.435, 12.504, 9.357], [4.95, 10.482, 0.527], [1.162, 1.896, 2.306], [3.841, 8.223, 3.537]], "Si": [[12.176, 11.872, 0.746], [2.389, 6.562, 3.11], [2.804, 12.649, 7.148], [0.259, 9.982, 7.553], [5.487, 1.64, 0.816], [9.595, 2.499, 6.891], [10.301, 5.224, 4.757]]}}, "run_times": ["a learned potential's quench at 0.5 K/ps in LAMMPS, 4 melts to a run, 4 runs (400 atoms): 6,637 to 7,332 s each on 4 vCPUs (AMD EPYC).", "a learned potential's quench of 6 small cells in LAMMPS (80 atoms): 285 s on 4 vCPUs (AMD EPYC).", "r²SCAN-D3 relaxation, 6 runs (80 to 81 atoms): 146 to 390 s each on 16 vCPUs (AMD EPYC, Intel Xeon).", "r²SCAN-D3 single point, 6 runs (80 to 81 atoms): 10 to 22 s each on 16 vCPUs (AMD EPYC, Intel Xeon).", "HSE06 single point, 6 runs (80 to 81 atoms): 30 to 42 s each on 16 vCPUs (AMD EPYC, Intel Xeon)."]}